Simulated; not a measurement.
{"series": "Wet etching by HF with H₃O⁺, with 3 further water molecules: Si–N(SiH₃)₂, with NH₂ or OH on the centre", "what_changes": "the number of OH groups on the centre", "about": "These values are gathered from the members' own records, and the series may have further members that aren't given here. A pair of members is compared in the methods that have both. The methods disagree on it if two put it in opposite orders, each by more than any stated margin, and it's otherwise too close to tell if one is within that margin. Signs are counted likewise. A percentage is null where the mean size is within the margin. Agreement between methods doesn't show that they're right.", "quantities": [{"quantity": "the free-energy barrier at 25 °C, in kJ/mol, as the largest rise from the separate reactants, their complex or an intermediate", "methods_and_checks": ["Each cluster is a free molecule, whose name gives the bond that breaks after a dash, or as atoms 1 and 2 of its SMILES, and one step's rate isn't a film's etch rate. The functionals' values are def2-TZVPD single points by PySCF 2.15.1, in SMD water unless another continuum is named, on B3LYP-D4's structures, which a learned potential proposed, and with B3LYP-D4's vibrations. Any CCSD(T) is Psi4 1.11's DLPNO, with MP2's correction to the basis limit and ωB97M-V's solvation. The separate reactants are the cluster alone, and the etchant with its waters, each at 1 mol/L but for water, which is pure. Every method's barrier is along the path whose top is the lowest found by ωB97M-V, though it may start from a minimum beside that path, and every method's highest free energy is on that same path, which needn't be the lowest by the other methods. These calculations missed their check against measurements. ωB97M-V's barriers are 13 kJ/mol (17%) off on average for molecules in water, and order 49 of 53 clearly different pairs rightly, but its differences are about as far off as the measured ones are large. Against films' etch rates it's 27 kJ/mol (30%) off for Si, Ge and their compounds, and 44 (54%) too low for metals' oxides. It orders only 24 of 35 clear pairs of films rightly, and wrongly makes nitride faster than silica in dilute HF, and Ge slower than Si in H₂O₂.", "The etchant's parts start together, and the cost of bringing them together from a dilute bath is left out."]}, {"quantity": "the path's highest free energy above the separate reactants at 25 °C, in kJ/mol", "methods_and_checks": ["Each cluster is a free molecule, whose name gives the bond that breaks after a dash, or as atoms 1 and 2 of its SMILES, and one step's rate isn't a film's etch rate. The functionals' values are def2-TZVPD single points by PySCF 2.15.1, in SMD water unless another continuum is named, on B3LYP-D4's structures, which a learned potential proposed, and with B3LYP-D4's vibrations. Any CCSD(T) is Psi4 1.11's DLPNO, with MP2's correction to the basis limit and ωB97M-V's solvation. The separate reactants are the cluster alone, and the etchant with its waters, each at 1 mol/L but for water, which is pure. Every method's barrier is along the path whose top is the lowest found by ωB97M-V, though it may start from a minimum beside that path, and every method's highest free energy is on that same path, which needn't be the lowest by the other methods. These calculations missed their check against measurements. ωB97M-V's barriers are 13 kJ/mol (17%) off on average for molecules in water, and order 49 of 53 clearly different pairs rightly, but its differences are about as far off as the measured ones are large. Against films' etch rates it's 27 kJ/mol (30%) off for Si, Ge and their compounds, and 44 (54%) too low for metals' oxides. It orders only 24 of 35 clear pairs of films rightly, and wrongly makes nitride faster than silica in dilute HF, and Ge slower than Si in H₂O₂.", "The etchant's parts start together, and the cost of bringing them together from a dilute bath is left out."], "members": [{"member": "Si(NH₂)₃–N(SiH₃)₂", "ωB97M-V": -21.7, "PBE0-D3(BJ)": -22.2, "r²SCAN-D4": -19.3, "LC-ωPBE-D3(BJ)": -26.6, "CCSD(T)": -19.6, "ωB97M-V in C-PCM": -24.9}, {"member": "Si(NH₂)₂(OH)–N(SiH₃)₂", "ωB97M-V": -11.7, "PBE0-D3(BJ)": -8.3, "r²SCAN-D4": -11.9, "LC-ωPBE-D3(BJ)": -9.4, "ωB97M-V in C-PCM": -16.2}, {"member": "Si(NH₂)(OH)₂–N(SiH₃)₂", "ωB97M-V": -3.6, "PBE0-D3(BJ)": -1.2, "r²SCAN-D4": -7.3, "LC-ωPBE-D3(BJ)": -1.4, "ωB97M-V in C-PCM": -5.5}, {"member": "Si(OH)₃–N(SiH₃)₂", "ωB97M-V": 53.2, "PBE0-D3(BJ)": 60.2, "r²SCAN-D4": 56.9, "LC-ωPBE-D3(BJ)": 57.3, "CCSD(T)": 59.2, "ωB97M-V in C-PCM": 46.1}], "agreement": {"margin": 4.0, "all methods": {"on_each_member's_sign": {"agree": 3, "disagree": 0, "too_close_to_tell": 1}, "on_each_pair's_order": {"agree": 6, "disagree": 0}}, "PBE0-D3(BJ) against ωB97M-V": {"on_each_member's_sign": {"agree": 3, "disagree": 0, "too_close_to_tell": 1}, "on_each_pair's_order": {"agree": 6, "disagree": 0}, "mean_difference": 3.07, "mean_absolute_difference_as_percent_of_the_mean_size": 14.7, "mean_absolute_difference_in_changes_between_members_as_percent_of_their_mean_size": 10.1}, "r²SCAN-D4 against ωB97M-V": {"on_each_member's_sign": {"agree": 3, "disagree": 0, "too_close_to_tell": 1}, "on_each_pair's_order": {"agree": 6, "disagree": 0}, "mean_difference": 0.55, "mean_absolute_difference_as_percent_of_the_mean_size": 11.1, "mean_absolute_difference_in_changes_between_members_as_percent_of_their_mean_size": 10.7}, "LC-ωPBE-D3(BJ) against ωB97M-V": {"on_each_member's_sign": {"agree": 3, "disagree": 0, "too_close_to_tell": 1}, "on_each_pair's_order": {"agree": 6, "disagree": 0}, "mean_difference": 0.925, "mean_absolute_difference_as_percent_of_the_mean_size": 15.0, "mean_absolute_difference_in_changes_between_members_as_percent_of_their_mean_size": 11.6}, "ωB97M-V in C-PCM against ωB97M-V": {"on_each_member's_sign": {"agree": 3, "disagree": 0, "too_close_to_tell": 1}, "on_each_pair's_order": {"agree": 6, "disagree": 0}, "mean_difference": -4.17, "mean_absolute_difference_as_percent_of_the_mean_size": 18.5, "mean_absolute_difference_in_changes_between_members_as_percent_of_their_mean_size": 7.3}, "CCSD(T) against ωB97M-V": {"on_each_member's_sign": {"agree": 2, "disagree": 0}, "on_each_pair's_order": {"agree": 1, "disagree": 0}, "mean_difference": 4.05, "mean_absolute_difference_as_percent_of_the_mean_size": 10.8, "mean_absolute_difference_in_changes_between_members_as_percent_of_their_mean_size": 5.2}}}]}